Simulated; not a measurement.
{"material": "Fd-3m Ti₂C(110) on P2₁/m TiS₃(001)", "family": "metals on semiconductors and insulators", "design": {"substrate": "TiS3", "film": "Ti2C", "fit": 1}, "method": "One abrupt interface between two stoichiometric slabs in vacuum, at 0 K, with the film strained to the substrate. Indices are on the axes of each space group's standard setting. Each crystal was relaxed beforehand in r²SCAN+rVV10 in VASP. The learned potential PET-MAD ranked its faces and endings, and with D3 chose the arrangement, and but for magnetic metals and some other magnets set the film's thinning and inner displacements and each slab's far face, which DFT holds as they are. r²SCAN+rVV10 in our DFT code (PAW, 480 eV, dipole correction) relaxed up to 6 Å on each side of the interface, and the same atoms of each slab alone, for up to three pairs of endings. The values are those of the pair with the highest work of separation less the cost of its two cuts, which is the potential's less what the bare slabs gain in DFT. Band edges are those of the unstrained bulk crystals in HSE06, plus any spin–orbit shift from r²SCAN in VASP, lined up by the atoms' potentials in each slab's middle, and followed to the interface along any field there.", "check_against_measurements": {"summary": "The barriers were compared with published measurements on 249 pairs, whatever face was measured and with a pair's two barriers related by its measured gap, and were 0.45 eV off for electrons and 0.53 for holes (root mean square), with the largest misses on wide gaps. Their differences between two substrates under one metal beat predicting none, though for electrons only narrowly without the gaps of over 5 eV, but those between two metals on one substrate didn't: they were 0.44 eV off against 0.38, though 70% of those measured at 0.2 eV or more had the right sign. The works were compared with those of 62 pairs, mostly from liquid drops on ceramics or glass and then raised by 28% (the median by which the solid metals' calculated surface energies exceed their liquids' measured surface tensions), and were 0.76 J/m² too high on average, most of all on nitrides, SiC and diamond, and their differences were worse than predicting none (1.04 against 0.54 J/m²). The dipole is unchecked. Where two metals' barriers were calculated to differ by 0.65 eV or more, the measured difference was typically a third of that, so a ranking of metals is the calculation's, and may not hold in real contacts. The 25 electron barriers that were calculated at 0.6 eV or less, with 1.5 eV or more for holes, were 0.5 eV too low on average. About a fifth of the library was added after this comparison: most of its magnets, ordered alloys and semimetals, every crystal of over 24 atoms, and those with Pr, Nd or a noble gas. Eleven electron barriers with those metals, seven of them Cr's, were then 0.77 eV off, or 0.43 without Cr on BN, which was 2.2 eV too low. Three more were stopped unfinished.", "properties": {"electron barrier": {"bar": "missed, with an error in a change of substrate of 0.63 eV, against a bar of 0.40 and 1.31 for predicting no change", "least_change_taken_as_resolved": "0.65 eV"}, "hole barrier": {"bar": "missed, with an error in a change of substrate of 0.80 eV, against a bar of 0.40 and 1.71 for predicting no change", "least_change_taken_as_resolved": "0.8 eV"}}, "failed": {"a barrier's change between two metals on one substrate": "an error of 0.44 eV, against a bar of 0.40 and 0.38 for predicting no change", "work of separation": "an error in a change of 1.04 J/m², against a bar of 0.45 and 0.54 for predicting no change"}}, "known_limit": "Against measurements of liquid metals on crystals with a gap, this method's works of separation did worse than predicting no change. They are those of ideal, clean faces, and can be many times the measured ones, above all on diamond, SiC and nitrides.", "warnings": ["Nothing tests how far the two crystals would react in time, or whether this interface could be grown. Other faces, endings or oxygen contents can give very different values."], "caution": "Some of these results are doubtful; see the notes after them.", "substrate": {"formula": "TiS3", "space_group": "P2_1/m", "lattice_lengths_A": [4.988, 3.403, 8.81], "face": "(001)", "cells_in_the_ending": 1, "outer_planes_before_relaxing": "S₂, Ti at 1.5 Å, S at 2.4 Å", "on_the_relaxed_bare_face": "each element's outermost atom lies at a depth of 0.0 Å for S and 1.5 Å for Ti", "hse06_gap_eV": 1.09, "r2scan_rvv10_gap_without_spin_orbit_coupling_eV": 0.49, "spin_orbit_coupling_included": false, "bare_ionisation_energy_eV": 5.85, "bare_electron_affinity_eV": 4.76}, "film": {"formula": "Ti2C", "space_group": "Fd-3m", "lattice_lengths_A": [8.612, 8.612, 8.612], "face": "(110)", "cells_in_the_ending": 1, "outer_planes_before_relaxing": "Ti₂, Ti₄C₂ at 1.5 Å, Ti₄C₂ at 3.0 Å (the cut goes through a plane of Ti₄C₂, and leaves it partly filled, with Ti₂)", "on_the_relaxed_bare_face": "each element's outermost atom lies at a depth of 0.0 Å for Ti and 1.4 Å for C", "note": "The lattice lengths are the unstrained crystal's, and the bare levels the strained film's.", "bare_work_function_eV": 3.61}, "fit": "1 cell of Ti₂C(110) on 3 of TiS₃(001), with [1-10] along [1-10], in 50.9 Å² and 120 atoms; the film is strained by +0.3% and −3.2% in the plane and +1.3% along its normal", "values": {"electron_barrier_eV": -0.02, "hole_barrier_eV": 1.11, "work_of_separation_J_per_m2": 5.0, "shortest_distance_across_A": 2.29, "interface_dipole_eV": -1.13}, "standard_errors": {"electron_barrier_eV": 0.2, "hole_barrier_eV": 0.2, "interface_dipole_eV": 0.2}, "definitions": {"electron_barrier_eV": "The substrate's conduction edge less the Fermi level.", "hole_barrier_eV": "The Fermi level less the substrate's valence edge.", "work_of_separation_J_per_m2": "The energy to part the interface into two relaxed slabs, with the film still strained.", "shortest_distance_across_A": "The shortest distance between an atom of the substrate and one of the film.", "interface_dipole_eV": "How far joining raises the film's levels against the substrate's, from where a common vacuum level puts them.", "standard_errors": "Rough allowances for tied endings, a field in a slab, charge in r²SCAN's bands or a semimetal's gap on the k-mesh. They aren't statistical, and leave out the method's own error."}, "search": ["the learned potential PET-MAD, with D3's dispersion, relaxed 32 placings of 3 pairs of endings, and has a work of separation of 5.35 J/m² for this one", "TiS₃ ends, before relaxing and in one cell of its face, in S₂, Ti at 1.5 Å, S at 2.4 Å", "Ti₂C ends, before relaxing and in one cell of its face, in Ti₂, Ti₄C₂ at 1.5 Å, Ti₄C₂ at 3.0 Å (the cut goes through a plane of Ti₄C₂, and leaves it partly filled, with Ti₂)"], "other_endings": [], "bonding": "shortest distance across 2.29 Å (Ti–S, the film's atom first); contacts within 1.17 times their covalent radii and 0.7 Å of both atoms' shortest: Ti–S 39.3 per nm² at 2.29–3.02 Å", "structure": {"cell_A": [[3.403, 4.988, 0.0], [-6.806, 4.988, 0.0], [0.0, 0.0, 50.4]], "symbols": "S S Ti S S Ti S S S S Ti S S Ti S S S S Ti S S Ti S S S S Ti S S Ti S S S S Ti S S Ti S S S S Ti S S Ti S S S S Ti S S Ti S S S S Ti S S Ti S S S S Ti S S Ti S S C C Ti Ti Ti Ti Ti Ti C C Ti Ti C C Ti Ti Ti Ti Ti Ti C C Ti Ti C C Ti Ti Ti Ti Ti Ti C C Ti Ti C C Ti Ti Ti Ti Ti Ti C C Ti Ti", "substrate_atoms": 72, "positions_from_the_learned_potential_A": [[-5.95, 4.88, 6.93], [-2.56, 6.91, 6.93], [-0.85, 5.89, 8.43], [-4.25, 3.4, 9.33], [-2.55, 5.89, 10.19], [-2.55, 8.38, 11.08], [-0.85, 7.36, 12.57], [-4.25, 4.4, 12.6], [-2.55, 6.02, 15.64], [-2.55, 8.05, 15.66], [-0.85, 7.02, 17.15], [-4.25, 4.53, 18.05], [-2.55, 7.02, 18.92], [-5.96, 4.53, 19.82], [-4.25, 3.51, 21.31], [-0.85, 5.53, 21.34], [-2.55, 7.16, 24.37], [-2.55, 9.18, 24.4], [-4.25, 3.17, 25.89], [-1.0, 5.64, 26.66], [-2.53, 8.14, 27.65], [-2.53, 5.57, 28.62], [-2.16, 3.69, 30.7], [-0.67, 6.34, 29.97], [0.86, 4.88, 6.93], [0.84, 1.92, 6.93], [-4.25, 5.89, 8.43], [-4.25, 8.39, 9.33], [-5.95, 5.89, 10.19], [0.85, 3.39, 11.08], [-4.25, 7.36, 12.57], [2.55, 4.4, 12.6], [-5.96, 6.02, 15.64], [0.85, 3.06, 15.66], [-4.25, 7.02, 17.15], [2.55, 4.53, 18.05], [0.85, 2.03, 18.92], [0.85, 4.53, 19.82], [-4.25, 8.49, 21.31], [-4.25, 5.53, 21.34], [0.85, 2.17, 24.37], [0.85, 4.2, 24.4], [-4.25, 8.16, 25.89], [-4.16, 5.65, 26.75], [0.81, 3.2, 27.78], [-5.76, 5.62, 28.4], [-2.93, 9.39, 30.42], [-4.29, 6.68, 29.99], [-2.55, 4.88, 6.93], [-2.56, 1.92, 6.93], [-0.85, 0.9, 8.43], [-0.85, 3.4, 9.33], [0.85, 5.89, 10.19], [-2.55, 3.39, 11.08], [-0.85, 2.37, 12.57], [-0.85, 4.4, 12.6], [0.85, 6.02, 15.64], [-2.55, 3.06, 15.66], [-0.85, 2.03, 17.15], [-0.85, 4.53, 18.05], [-2.55, 2.03, 18.92], [-2.55, 4.53, 19.82], [-0.85, 3.51, 21.31], [2.55, 5.53, 21.34], [-2.55, 2.17, 24.37], [-2.55, 4.2, 24.4], [-0.85, 3.17, 25.89], [-0.79, 0.68, 26.83], [-2.55, 3.15, 27.69], [0.63, 5.7, 28.18], [1.01, 4.7, 32.16], [-0.3, 1.91, 32.21], [-4.11, 8.51, 43.47], [-2.14, 3.24, 43.47], [-0.58, 2.15, 43.4], [1.14, 4.62, 43.4], [0.3, 7.2, 42.06], [-3.15, 9.54, 42.06], [-1.51, 4.53, 42.07], [-4.74, 7.23, 42.07], [0.28, 3.38, 42.01], [1.98, 5.88, 42.01], [1.14, 4.62, 40.55], [-0.58, 2.15, 40.55], [-2.28, 3.38, 40.52], [-3.96, 8.37, 40.52], [-2.29, 7.13, 40.38], [-3.96, 4.62, 40.39], [-4.79, 7.17, 38.98], [-1.46, 4.58, 38.98], [-3.15, 9.53, 38.98], [0.31, 7.21, 38.98], [-1.42, 8.37, 38.95], [-3.12, 5.88, 38.95], [-3.95, 4.61, 37.53], [-2.29, 7.14, 37.53], [-3.97, 8.37, 37.43], [-2.27, 3.38, 37.44], [-0.59, 2.15, 37.34], [1.15, 4.61, 37.34], [0.32, 7.18, 35.86], [-3.15, 9.57, 35.9], [-1.47, 4.54, 35.86], [-4.79, 7.21, 35.89], [0.28, 3.39, 35.93], [1.98, 5.88, 35.93], [1.16, 4.62, 34.52], [-0.58, 2.15, 34.51], [-2.26, 3.37, 34.29], [-3.96, 8.36, 34.37], [-2.27, 7.15, 34.21], [-3.94, 4.61, 34.2], [-4.83, 7.24, 32.82], [-1.4, 4.61, 32.78], [-3.22, 9.59, 32.82], [-2.97, 2.2, 32.62], [-1.39, 8.36, 32.78], [-3.13, 5.9, 32.78], [-4.09, 4.72, 31.35], [-2.36, 7.2, 31.33]], "relaxed_positions_A": [[-5.95, 4.88, 6.93], [-2.56, 6.91, 6.93], [-0.85, 5.89, 8.43], [-4.25, 3.4, 9.33], [-2.55, 5.89, 10.19], [-2.55, 8.38, 11.08], [-0.85, 7.36, 12.57], [-4.25, 4.4, 12.6], [-2.55, 6.02, 15.64], [-2.55, 8.05, 15.66], [-0.85, 7.02, 17.15], [-4.25, 4.53, 18.05], [-2.55, 7.02, 18.92], [-5.96, 4.53, 19.82], [-4.25, 3.51, 21.31], [-0.85, 5.53, 21.34], [-2.55, 7.16, 24.37], [-2.55, 9.18, 24.4], [-4.25, 3.17, 25.89], [-1.02, 5.67, 26.61], [-2.52, 8.19, 27.67], [-2.54, 5.81, 28.53], [-2.17, 3.56, 30.86], [-0.7, 6.2, 30.0], [0.86, 4.88, 6.93], [0.84, 1.92, 6.93], [-4.25, 5.89, 8.43], [-4.25, 8.39, 9.33], [-5.95, 5.89, 10.19], [0.85, 3.39, 11.08], [-4.25, 7.36, 12.57], [2.55, 4.4, 12.6], [-5.96, 6.02, 15.64], [0.85, 3.06, 15.66], [-4.25, 7.02, 17.15], [2.55, 4.53, 18.05], [0.85, 2.03, 18.92], [0.85, 4.53, 19.82], [-4.25, 8.49, 21.31], [-4.25, 5.53, 21.34], [0.85, 2.17, 24.37], [0.85, 4.2, 24.4], [-4.25, 8.16, 25.89], [-4.21, 5.65, 26.72], [0.81, 3.23, 27.79], [-5.73, 5.73, 28.45], [-2.89, 9.4, 30.47], [-4.26, 6.69, 30.04], [-2.55, 4.88, 6.93], [-2.56, 1.92, 6.93], [-0.85, 0.9, 8.43], [-0.85, 3.4, 9.33], [0.85, 5.89, 10.19], [-2.55, 3.39, 11.08], [-0.85, 2.37, 12.57], [-0.85, 4.4, 12.6], [0.85, 6.02, 15.64], [-2.55, 3.06, 15.66], [-0.85, 2.03, 17.15], [-0.85, 4.53, 18.05], [-2.55, 2.03, 18.92], [-2.55, 4.53, 19.82], [-0.85, 3.51, 21.31], [2.55, 5.53, 21.34], [-2.55, 2.17, 24.37], [-2.55, 4.2, 24.4], [-0.85, 3.17, 25.89], [-0.8, 0.71, 26.85], [-2.55, 3.19, 27.72], [0.59, 5.77, 28.15], [1.03, 4.72, 32.27], [-0.24, 1.88, 32.32], [-4.08, 8.5, 43.59], [-2.11, 3.23, 43.59], [-0.55, 2.14, 43.52], [1.17, 4.61, 43.52], [0.34, 7.19, 42.17], [-3.12, 9.53, 42.18], [-1.48, 4.52, 42.19], [-4.71, 7.22, 42.19], [0.31, 3.37, 42.13], [2.01, 5.87, 42.13], [1.17, 4.61, 40.67], [-0.55, 2.13, 40.67], [-2.25, 3.37, 40.64], [-3.93, 8.36, 40.64], [-2.26, 7.12, 40.5], [-3.93, 4.61, 40.5], [-4.76, 7.16, 39.1], [-1.43, 4.57, 39.1], [-3.12, 9.52, 39.09], [0.34, 7.2, 39.09], [-1.39, 8.36, 39.07], [-3.09, 5.87, 39.07], [-3.92, 4.6, 37.65], [-2.26, 7.13, 37.65], [-3.94, 8.36, 37.55], [-2.24, 3.37, 37.56], [-0.56, 2.14, 37.46], [1.18, 4.6, 37.46], [0.36, 7.18, 35.97], [-3.13, 9.55, 36.0], [-1.44, 4.53, 35.98], [-4.75, 7.2, 36.01], [0.31, 3.37, 36.05], [2.01, 5.87, 36.05], [1.18, 4.61, 34.64], [-0.54, 2.14, 34.63], [-2.23, 3.38, 34.39], [-3.92, 8.35, 34.48], [-2.25, 7.14, 34.27], [-3.91, 4.6, 34.27], [-4.79, 7.22, 32.91], [-1.38, 4.63, 32.86], [-3.17, 9.58, 32.9], [-2.96, 2.21, 32.75], [-1.36, 8.35, 32.83], [-3.1, 5.88, 32.85], [-4.08, 4.7, 31.42], [-2.35, 7.19, 31.36]], "largest_force_eV_per_A": 0.05}, "notes_on_the_results": {"warnings": ["The Fermi level has reached r²SCAN's own conduction band, whose carriers hold it back, so the barriers are less sure. The edges are read just behind the relaxed atoms.", "A negative barrier's size isn't reliable, since the edges were corrected after the charge had settled, and the k-mesh misses the band's extremum. It means that there is little or no barrier, and that the other is about the gap.", "The joined cell has rearranged, moving an atom of S in TiS₃ by 2.9 Å, and another search could end elsewhere.", "The crystals have begun to react or mix, and the values include that. These atoms have lost at least half of their shortest bonds to their own crystal, and are bonded to the other: 6 S of TiS₃ (from S to Ti)."]}, "run_times": ["structure search with the learned potential PET-MAD and D3 (120 atoms): 302 s on 16 vCPUs (AMD EPYC).", "r²SCAN+rVV10 potentials and edges of a bulk crystal in our DFT code (8 atoms): 4 s on 16 vCPUs (AMD EPYC).", "HSE06 band edges of a bulk crystal in our DFT code (8 atoms): 6 s on 16 vCPUs (AMD EPYC).", "r²SCAN+rVV10 relaxation of a slab in our DFT code, 3 runs (48 to 120 atoms): 63 to 483 s each on 16 vCPUs (AMD EPYC).", "r²SCAN+rVV10 single point of a slab in our DFT code, 3 runs (48 to 120 atoms): 39 to 324 s each on 16 vCPUs (AMD EPYC, Intel Xeon)."]}